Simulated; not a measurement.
{"formula": "KNa3TcO5", "space_group": "C2/m", "property": "effective masses", "method": {"name": "r²SCAN without spin–orbit coupling or phonons, as the bare bands' conductivity masses, averaged over each edge's carriers at 300 K", "program": "The DFT code and BoltzTraP2 26.3.1"}, "notes": ["A carrier's mass is the harmonic mean over directions.", "The distance to the next band is the least at one k-point, among the states within 0.1 eV of the edge.", "The moments are held in their order, which a real crystal may have lost at 300 K. Another order, even of nearly the same energy, can halve or double a heavy mass.", "Values are capped at 50 mₑ. A heavier mass is only rough, and the interpolation's noise can make it far too light.", "The remaining notes are on the crystal's structure and ground state.", "r²SCAN can choose the wrong magnetic order, or give one to a crystal that really has none."], "caution": "Some of these results are doubtful; see the notes after them.", "values": {"electron_mass_mₑ": 7.2, "electron_masses_by_direction_mₑ": {"along a": 3.5, "along b": 8.0, "normal to the ab plane": "over 50"}, "electron_density_of_states_mass_mₑ": 7.4, "effective_density_of_conduction_states_at_300_K_per_cm3": 5e+20, "distance_to_the_next_conduction_band_of_its_spin_eV": 0.0, "hole_mass_mₑ": 30, "hole_masses_by_direction_mₑ": {"along b": 22, "at 12° from a": 25, "at 12° from the normal to the ab plane": "over 50"}, "hole_density_of_states_mass_mₑ": 12, "effective_density_of_valence_states_at_300_K_per_cm3": 1.1e+21, "distance_to_the_next_valence_band_of_its_spin_eV": 0.0}, "structure": {"cell": {"a": 8.924, "b": 7.449, "c": 8.945, "beta": 103.99}, "sites": [["K", "4g", 0, 0.2491, 0], ["Na", "4i", 0.3129, 0, 0.2343], ["Na", "8j", 0.0967, 0.2432, 0.3864], ["Tc", "4i", 0.1936, 0, 0.7656], ["O", "4i", 0.023, 0, 0.2391], ["O", "4i", 0.2474, 0, 0.969], ["O", "4i", 0.4048, 0, 0.7498], ["O", "8j", 0.1649, 0.2135, 0.6572]], "relaxed_in": "r²SCAN", "starting_structure": "a guess, made by putting other elements into another crystal's structure, and relaxing or resizing it with learned potentials"}, "ground_state": {"method": "r²SCAN", "program": "dft", "energy_above_hull_meV_per_atom": 0, "magnetic_order": "antiferromagnetic"}, "notes_on_the_results": {"notes": ["Electrons: 3.50 mₑ along a, 7.95 along b and 230 normal to the ab plane, with a harmonic mean of 7.21. Their density-of-states mass, with all bands and valleys, is 7.39 mₑ. At the edge's own wavevector, the next band of its spin lies 0.18 eV higher. Among the states within 0.1 eV of the edge, that vertical distance falls to zero.", "Holes: 22.3 mₑ along b, 25.4 at 12° from a and 64 at 12° from the normal to the ab plane, with a harmonic mean of 30.0. Their density-of-states mass, with all bands and valleys, is 12.1 mₑ. At the edge's own wavevector, the next band of its spin lies 0.06 eV lower. Among the states within 0.1 eV of the edge, that vertical distance falls to zero.", "The gap of these bands, 0.42 eV, is well under HSE06's, 1.82, but HSE06 can overstate the gaps of such compounds, so either may be the nearer.", "The real crystal may be a metal, without these band edges.", "The magnetic cell is twice as large as the crystal's primitive cell. That folds the bands, so the next band can be the same one, brought from another wavevector.", "The remaining notes are on the crystal's structure and ground state.", "Without a U, the gap in r²SCAN of a compound with moments on an open d shell can be several times too narrow."], "on_the_method": {"known_error": "We have no test on magnets or on bands as narrow as its electrons' and holes', whose masses depend strongly on the functional, and whose real carriers often hop as small polarons."}}, "run_times": {"this_property": ["r²SCAN single point with band energies, 4 runs (40 atoms, 180 k-points, spin-polarised): from 91 s (bands at 32 k-points) to 4.7 min (bands at 320 k-points) on 16 vCPUs (Intel Xeon), summing to 14 min.", "BoltzTraP2, band interpolation and Boltzmann transport (40 atoms, 12 bands, 215 irreducible k-points): 3 s on 4 vCPUs (AMD EPYC).", "Together these used 3.8 vCPU-hours."]}}